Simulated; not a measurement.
{"material": "R-3m RbNdSe₂(0001) on I4₁/a CaMoO₄(112)", "family": "junctions of semiconductors and insulators", "design": {"substrate": "CaMoO4", "film": "RbNdSe2", "fit": 1}, "method": "One abrupt interface between two stoichiometric slabs in vacuum, at 0 K, with the film strained to the substrate. Indices are on the axes of each space group's standard setting. Each crystal was relaxed beforehand in r²SCAN+rVV10 in VASP. The learned potential PET-MAD ranked its faces and endings, and with D3 chose the arrangement, and but for magnetic metals and some other magnets set the film's thinning and inner displacements and each slab's far face, which DFT holds as they are. r²SCAN+rVV10 in our DFT code (PAW, 480 eV, dipole correction) relaxed up to 6 Å on each side of the interface, and the same atoms of each slab alone, for up to three pairs of endings. The values are those of the pair with the highest work of separation less the cost of its two cuts, which is the potential's less what the bare slabs gain in DFT. Band edges are those of the unstrained bulk crystals in HSE06, plus any spin–orbit shift from r²SCAN in VASP, lined up by the atoms' potentials in each slab's middle, and followed to the interface along any field there.", "check_against_measurements": {"summary": "The valence offsets were compared with published measurements on 103 pairs, whatever face was measured, and the conduction offsets on 40, many of them derived from measured gaps. They were 0.91 and 0.93 eV off (root mean square). Half of the valence offsets were within 0.38 eV, but 19 missed by over 1 eV, and the worst by 3.9 eV. Sorted afterwards, those with a face that is said to be made neutral by a partly filled plane, or with a warning of a field, did no better than predicting no change, and those with a gap of over 6 eV were about 1.2 eV off. The work and the dipole are unchecked. About a fifth of the library was added after this comparison: most of its magnets, ordered alloys and semimetals, every crystal of over 24 atoms, and those with Pr, Nd or a noble gas.", "properties": {"valence offset": {"bar": "missed, with a mean error in a change of 0.92 eV, against a bar of 0.35 and 1.76 for predicting no change", "least_change_taken_as_resolved": "0.95 eV"}, "conduction offset": {"bar": "missed, with a mean error in a change of 0.70 eV, against a bar of 0.35 and 1.42 for predicting no change", "least_change_taken_as_resolved": "0.95 eV"}}}, "known_limit": "Our DFT code often warns that a k-mesh, which is shifted off Γ, lacks the crystal's symmetry. For 107 bulk crystals with that warning, the HSE06 gaps were within 0.1 eV of VASP's. Its effect on the slabs is untested.", "warnings": ["The 4f electrons of Nd are held in the core, as for a trivalent atom, by pslibrary's PAW files with an added f projector that was set by agreement with VASP.", "In real RbNdSe₂, 4f levels can lie inside this gap, which may then be narrower, and neither code has them.", "Nothing tests how far the two crystals would react in time, or whether this interface could be grown. Other faces, endings or oxygen contents can give very different values."], "caution": "Some of these results are doubtful; see the notes after them.", "substrate": {"formula": "CaMoO4", "space_group": "I4_1/a", "lattice_lengths_A": [5.209, 5.209, 11.305], "face": "(112)", "cells_in_the_ending": 1, "outer_planes_before_relaxing": "O, O₂ at 1.0 Å, Ca₂Mo₂O at 1.7 Å, O at 2.0 Å", "on_the_relaxed_bare_face": "each element's outermost atom lies at a depth of 0.0 Å for O, 1.7 Å for Mo and 1.8 Å for Ca", "hse06_gap_eV": 4.82, "r2scan_rvv10_gap_without_spin_orbit_coupling_eV": 3.75, "spin_orbit_coupling_included": true, "bare_ionisation_energy_eV": 8.45, "bare_electron_affinity_eV": 3.63}, "film": {"formula": "RbNdSe2", "space_group": "R-3m", "lattice_lengths_A": [4.344, 4.344, 23.773], "face": "(0001)", "cells_in_the_ending": 2, "outer_planes_before_relaxing": "Rb, Se₂ at 2.4 Å", "on_the_relaxed_bare_face": "each element's outermost atom lies at a depth of 0.0 Å for Rb, 2.0 Å for Se and 3.6 Å for Nd", "note": "The lattice lengths are the unstrained crystal's, and the bare levels the strained film's.", "hse06_gap_eV": 2.51, "r2scan_rvv10_gap_without_spin_orbit_coupling_eV": 2.18, "spin_orbit_coupling_included": true, "bare_ionisation_energy_eV": 2.25, "bare_electron_affinity_eV": -0.26}, "fit": "6 cells of RbNdSe₂(0001) on 2 of CaMoO₄(112), with [1-100] along [1-10], in 99.4 Å² and 216 atoms; the film is strained by +3.5% and −2.1% in the plane and −0.5% along its normal", "values": {"valence_offset_eV": 4.41, "conduction_offset_eV": 2.1, "work_of_separation_J_per_m2": 0.26, "shortest_distance_across_A": 2.69, "interface_dipole_eV": -1.79, "alignment": "staggered (type II), with the lower conduction edge in CaMoO₄ and the higher valence edge in RbNdSe₂"}, "standard_errors": {"valence_offset_eV": 0.2, "conduction_offset_eV": 0.2, "interface_dipole_eV": 0.2}, "definitions": {"valence_offset_eV": "The film's valence edge less the substrate's.", "conduction_offset_eV": "The film's conduction edge less the substrate's.", "work_of_separation_J_per_m2": "The energy to part the interface into two relaxed slabs, with the film still strained.", "shortest_distance_across_A": "The shortest distance between an atom of the substrate and one of the film.", "interface_dipole_eV": "How far joining raises the film's levels against the substrate's, from where a common vacuum level puts them.", "standard_errors": "Rough allowances for tied endings, a field in a slab, charge in r²SCAN's bands or a semimetal's gap on the k-mesh. They aren't statistical, and leave out the method's own error."}, "search": ["the learned potential PET-MAD, with D3's dispersion, relaxed 32 placings, and has a work of separation of 0.55 J/m² for this one", "CaMoO₄ ends, before relaxing and in one cell of its face, in O, O₂ at 1.0 Å, Ca₂Mo₂O at 1.7 Å, O at 2.0 Å", "RbNdSe₂(0001) is made neutral by a partly filled outer plane, and ends, before relaxing and in 2 cells of its face, in Rb, Se₂ at 2.4 Å", "the potential has no spin, and was given La in place of Nd"], "other_endings": [], "bonding": "shortest distance across 2.69 Å (Rb–O, the film's atom first); contacts within 1.17 times their covalent radii and 0.7 Å of both atoms' shortest: Rb–O 5.0 per nm² at 2.69–3.33 Å, Rb–Mo 1.0 per nm² at 3.84 Å", "structure": {"cell_A": [[0.0, 7.367, 0.0], [-13.493, 0.0, 0.0], [0.0, 0.0, 57.6]], "symbols": "O O O O Ca Ca Mo Mo O O O O O O O O Ca Ca Mo Mo O O O O O O O O Ca Ca Mo Mo O O O O O O O O Ca Ca Mo Mo O O O O O O O O Ca Ca Mo Mo O O O O O O O O Ca Ca Mo Mo O O O O O O O O Ca Ca Mo Mo O O O O O O O O Ca Ca Mo Mo O O O O O O O O Ca Ca Mo Mo O O O O O O O O Ca Ca Mo Mo O O O O O O O O Ca Ca Mo Mo O O O O O O O O Ca Ca Mo Mo O O O O Rb Se Se Nd Nd Se Se Rb Rb Se Se Nd Nd Se Se Rb Rb Se Se Nd Nd Se Se Rb Rb Se Se Nd Nd Se Se Rb Rb Se Se Nd Nd Se Se Rb Rb Se Se Nd Nd Se Se Rb Rb Se Se Nd Nd Se Se Rb Rb Se Se Nd Nd Se Se Rb Rb Se Se Nd Nd Se Se Rb", "substrate_atoms": 144, "positions_from_the_learned_potential_A": [[-6.46, 5.67, 6.7], [-2.77, 5.95, 7.58], [-4.93, 0.42, 7.79], [-2.33, 1.51, 7.99], [-6.77, 1.69, 8.56], [-3.17, 3.76, 8.52], [-6.65, 5.46, 8.37], [-3.32, 0.05, 8.37], [-0.86, 3.93, 8.55], [-5.05, 5.05, 9.07], [-0.6, 6.93, 9.17], [-4.66, 2.25, 9.75], [-3.32, 7.1, 10.14], [-0.7, 2.2, 10.72], [-2.87, 4.05, 10.81], [-0.29, 5.12, 11.25], [-4.66, 5.55, 11.47], [-1.32, 7.33, 11.48], [-4.66, 1.85, 11.48], [-1.28, 3.67, 11.52], [-5.66, 0.39, 11.71], [-3.06, 1.53, 12.2], [-5.3, 3.29, 12.3], [-2.64, 5.85, 12.85], [-1.31, 3.36, 13.26], [-5.4, 5.91, 13.79], [-0.89, 0.33, 13.9], [-5.04, 1.46, 14.34], [-2.66, 1.84, 14.6], [-6.03, 3.68, 14.6], [-2.66, 5.53, 14.6], [-6.03, 0.0, 14.6], [-3.65, 4.07, 14.85], [-1.05, 5.2, 15.29], [-3.29, 6.98, 15.4], [-0.63, 2.17, 15.93], [-6.05, 7.04, 16.35], [-3.39, 2.23, 16.88], [-5.63, 4.01, 16.99], [-3.03, 5.14, 17.43], [-0.65, 5.53, 17.68], [-4.02, 0.0, 17.68], [-0.65, 1.84, 17.68], [-4.02, 3.68, 17.68], [-1.64, 0.38, 17.94], [-5.79, 1.51, 18.37], [-1.28, 3.3, 18.48], [-5.37, 5.85, 19.02], [-4.04, 3.36, 19.43], [-1.34, 5.93, 20.01], [-3.59, 0.33, 20.09], [-1.01, 1.46, 20.62], [-5.37, 1.89, 20.73], [-2.02, 3.67, 20.74], [-5.39, 5.54, 20.75], [-2.0, 0.0, 20.8], [-6.39, 4.1, 21.06], [-3.79, 5.18, 21.44], [-5.95, 7.04, 21.53], [-3.37, 2.16, 22.16], [-2.02, 6.99, 22.56], [-6.04, 2.3, 23.13], [-1.63, 4.17, 23.23], [-5.79, 5.31, 23.64], [-3.51, 5.49, 23.69], [-6.68, 0.16, 23.63], [-3.38, 1.8, 23.91], [-6.75, 3.8, 23.83], [-4.37, 0.34, 24.3], [-1.77, 1.42, 24.55], [-3.88, 3.26, 24.76], [-0.32, 3.54, 25.67], [-13.21, 5.67, 6.7], [-9.51, 5.95, 7.58], [-11.68, 0.42, 7.79], [-9.08, 1.51, 7.99], [-0.02, 1.69, 8.56], [-9.91, 3.76, 8.52], [-13.4, 5.46, 8.37], [-10.06, 0.05, 8.37], [-7.61, 3.93, 8.55], [-11.8, 5.05, 9.07], [-7.35, 6.93, 9.17], [-11.41, 2.25, 9.75], [-10.07, 7.1, 10.14], [-7.45, 2.2, 10.72], [-9.61, 4.05, 10.81], [-7.03, 5.12, 11.25], [-11.41, 5.55, 11.47], [-8.06, 7.33, 11.48], [-11.41, 1.85, 11.48], [-8.03, 3.67, 11.52], [-12.4, 0.39, 11.71], [-9.81, 1.53, 12.2], [-12.05, 3.29, 12.3], [-9.39, 5.85, 12.85], [-8.06, 3.36, 13.26], [-12.15, 5.91, 13.79], [-7.64, 0.33, 13.9], [-11.79, 1.46, 14.34], [-9.41, 1.84, 14.6], [-12.78, 3.68, 14.6], [-9.41, 5.53, 14.6], [-12.78, 7.37, 14.6], [-10.4, 4.07, 14.85], [-7.8, 5.2, 15.29], [-10.04, 6.98, 15.4], [-7.38, 2.17, 15.93], [-12.8, 7.04, 16.35], [-10.14, 2.23, 16.88], [-12.38, 4.01, 16.99], [-9.78, 5.14, 17.43], [-7.4, 5.53, 17.68], [-10.77, 7.37, 17.68], [-7.4, 1.84, 17.68], [-10.77, 3.68, 17.68], [-8.38, 0.38, 17.94], [-12.54, 1.51, 18.37], [-8.03, 3.3, 18.48], [-12.12, 5.85, 19.02], [-10.78, 3.36, 19.43], [-8.12, 5.93, 20.01], [-10.36, 0.34, 20.11], [-7.78, 1.46, 20.63], [-12.11, 1.89, 20.76], [-8.78, 3.67, 20.75], [-12.15, 5.53, 20.75], [-8.77, 7.36, 20.81], [-13.13, 4.09, 21.08], [-10.56, 5.16, 21.47], [-12.69, 7.01, 21.59], [-10.13, 2.15, 22.24], [-8.78, 6.98, 22.57], [-12.83, 2.31, 23.22], [-8.38, 4.15, 23.18], [-12.57, 5.27, 23.84], [-10.26, 5.45, 23.72], [-13.43, 0.15, 23.68], [-10.08, 1.79, 23.98], [-0.06, 3.77, 23.98], [-11.09, 0.35, 24.38], [-8.46, 1.41, 24.59], [-10.6, 3.24, 24.86], [-6.92, 3.66, 25.53], [-7.39, 2.75, 50.9], [-7.39, 0.25, 48.84], [-9.64, 3.94, 48.87], [-7.39, 5.16, 47.22], [-9.64, 1.43, 47.21], [-7.39, 2.64, 45.57], [-9.64, 6.33, 45.57], [-9.64, 3.89, 43.23], [-7.39, 0.21, 43.23], [-9.64, 1.46, 40.88], [-7.39, 5.14, 40.88], [-9.64, 6.35, 39.28], [-7.39, 2.66, 39.28], [-9.64, 3.87, 37.69], [-7.39, 0.19, 37.69], [-7.39, 5.12, 35.34], [-9.64, 1.44, 35.34], [-7.38, 2.58, 33.11], [-9.63, 6.3, 33.12], [-7.38, 0.09, 31.4], [-9.64, 3.81, 31.45], [-7.41, 4.97, 29.87], [-9.68, 1.3, 29.88], [-7.48, 2.23, 27.7], [-11.89, 2.75, 50.9], [-11.89, 0.25, 48.84], [-0.65, 3.94, 48.87], [-11.89, 5.16, 47.22], [-0.65, 1.43, 47.21], [-11.89, 2.64, 45.57], [-0.64, 6.33, 45.57], [-0.64, 3.89, 43.23], [-11.89, 0.21, 43.23], [-0.64, 1.46, 40.88], [-11.89, 5.14, 40.88], [-0.64, 6.35, 39.28], [-11.89, 2.66, 39.28], [-0.64, 3.87, 37.69], [-11.89, 0.19, 37.69], [-11.89, 5.12, 35.34], [-0.64, 1.44, 35.34], [-11.89, 2.59, 33.14], [-0.66, 6.3, 33.12], [-11.91, 0.1, 31.42], [-0.64, 3.81, 31.46], [-11.89, 4.97, 29.92], [-0.63, 1.32, 29.83], [-11.86, 2.65, 27.57], [-2.89, 2.75, 50.9], [-2.89, 0.25, 48.84], [-5.14, 3.94, 48.87], [-2.89, 5.16, 47.22], [-5.14, 1.43, 47.21], [-2.89, 2.64, 45.57], [-5.14, 6.33, 45.57], [-5.14, 3.89, 43.23], [-2.89, 0.21, 43.23], [-5.14, 1.46, 40.88], [-2.89, 5.14, 40.88], [-5.14, 6.35, 39.28], [-2.89, 2.66, 39.28], [-5.14, 3.87, 37.69], [-2.89, 0.19, 37.69], [-2.89, 5.12, 35.34], [-5.14, 1.44, 35.34], [-2.9, 2.58, 33.11], [-5.14, 6.3, 33.09], [-2.88, 0.11, 31.37], [-5.14, 3.81, 31.41], [-2.88, 4.97, 29.89], [-5.11, 1.31, 29.81], [-2.68, 2.71, 27.48]], "relaxed_positions_A": [[-6.46, 5.67, 6.7], [-2.77, 5.95, 7.58], [-4.93, 0.42, 7.79], [-2.33, 1.51, 7.99], [-6.77, 1.69, 8.56], [-3.17, 3.76, 8.52], [-6.65, 5.46, 8.37], [-3.32, 0.05, 8.37], [-0.86, 3.93, 8.55], [-5.05, 5.05, 9.07], [-0.6, 6.93, 9.17], [-4.66, 2.25, 9.75], [-3.32, 7.1, 10.14], [-0.7, 2.2, 10.72], [-2.87, 4.05, 10.81], [-0.29, 5.12, 11.25], [-4.66, 5.55, 11.47], [-1.32, 7.33, 11.48], [-4.66, 1.85, 11.48], [-1.28, 3.67, 11.52], [-5.66, 0.39, 11.71], [-3.06, 1.53, 12.2], [-5.3, 3.29, 12.3], [-2.64, 5.85, 12.85], [-1.31, 3.36, 13.26], [-5.4, 5.91, 13.79], [-0.89, 0.33, 13.9], [-5.04, 1.46, 14.34], [-2.66, 1.84, 14.6], [-6.03, 3.68, 14.6], [-2.66, 5.53, 14.6], [-6.03, 0.0, 14.6], [-3.65, 4.07, 14.85], [-1.05, 5.2, 15.29], [-3.29, 6.98, 15.4], [-0.63, 2.17, 15.93], [-6.05, 7.04, 16.35], [-3.39, 2.23, 16.88], [-5.63, 4.01, 16.99], [-3.03, 5.14, 17.43], [-0.65, 5.53, 17.68], [-4.02, 0.0, 17.68], [-0.65, 1.84, 17.68], [-4.02, 3.68, 17.68], [-1.64, 0.38, 17.94], [-5.79, 1.51, 18.37], [-1.28, 3.3, 18.48], [-5.37, 5.85, 19.02], [-4.04, 3.36, 19.43], [-1.35, 5.92, 19.99], [-3.6, 0.32, 20.07], [-1.01, 1.46, 20.58], [-5.36, 1.88, 20.75], [-2.01, 3.68, 20.78], [-5.4, 5.54, 20.76], [-2.01, -0.0, 20.8], [-6.39, 4.09, 21.05], [-3.79, 5.18, 21.46], [-5.97, 7.05, 21.53], [-3.34, 2.14, 22.13], [-2.01, 6.98, 22.55], [-6.06, 2.27, 23.08], [-1.62, 4.15, 23.23], [-5.77, 5.29, 23.6], [-3.49, 5.47, 23.74], [-6.65, 0.14, 23.68], [-3.35, 1.79, 23.89], [-6.74, 3.78, 23.8], [-4.35, 0.34, 24.27], [-1.75, 1.42, 24.52], [-3.9, 3.24, 24.73], [-0.25, 3.49, 25.62], [-13.21, 5.67, 6.7], [-9.51, 5.95, 7.58], [-11.68, 0.42, 7.79], [-9.08, 1.51, 7.99], [-0.02, 1.69, 8.56], [-9.91, 3.76, 8.52], [-13.4, 5.46, 8.37], [-10.06, 0.05, 8.37], [-7.61, 3.93, 8.55], [-11.8, 5.05, 9.07], [-7.35, 6.93, 9.17], [-11.41, 2.25, 9.75], [-10.07, 7.1, 10.14], [-7.45, 2.2, 10.72], [-9.61, 4.05, 10.81], [-7.03, 5.12, 11.25], [-11.41, 5.55, 11.47], [-8.06, 7.33, 11.48], [-11.41, 1.85, 11.48], [-8.03, 3.67, 11.52], [-12.4, 0.39, 11.71], [-9.81, 1.53, 12.2], [-12.05, 3.29, 12.3], [-9.39, 5.85, 12.85], [-8.06, 3.36, 13.26], [-12.15, 5.91, 13.79], [-7.64, 0.33, 13.9], [-11.79, 1.46, 14.34], [-9.41, 1.84, 14.6], [-12.78, 3.68, 14.6], [-9.41, 5.53, 14.6], [-12.78, 7.37, 14.6], [-10.4, 4.07, 14.85], [-7.8, 5.2, 15.29], [-10.04, 6.98, 15.4], [-7.38, 2.17, 15.93], [-12.8, 7.04, 16.35], [-10.14, 2.23, 16.88], [-12.38, 4.01, 16.99], [-9.78, 5.14, 17.43], [-7.4, 5.53, 17.68], [-10.77, 7.37, 17.68], [-7.4, 1.84, 17.68], [-10.77, 3.68, 17.68], [-8.38, 0.38, 17.94], [-12.54, 1.51, 18.37], [-8.03, 3.3, 18.48], [-12.12, 5.85, 19.02], [-10.78, 3.36, 19.43], [-8.13, 5.92, 19.99], [-10.37, 0.32, 20.09], [-7.79, 1.46, 20.58], [-12.11, 1.88, 20.79], [-8.77, 3.68, 20.78], [-12.15, 5.53, 20.76], [-8.77, 7.36, 20.8], [-13.13, 4.08, 21.06], [-10.56, 5.16, 21.48], [-12.71, 7.02, 21.59], [-10.1, 2.13, 22.18], [-8.77, 6.98, 22.56], [-12.83, 2.27, 23.15], [-8.37, 4.15, 23.16], [-12.56, 5.24, 23.8], [-10.25, 5.44, 23.76], [-13.41, 0.12, 23.72], [-10.07, 1.78, 23.93], [-0.04, 3.73, 23.94], [-11.07, 0.33, 24.32], [-8.45, 1.43, 24.54], [-10.63, 3.22, 24.78], [-6.91, 3.65, 25.48], [-7.38, 2.76, 50.87], [-7.38, 0.26, 48.81], [-9.63, 3.95, 48.84], [-7.38, 5.16, 47.2], [-9.63, 1.44, 47.19], [-7.38, 2.65, 45.55], [-9.63, 6.33, 45.55], [-9.63, 3.9, 43.2], [-7.38, 0.21, 43.2], [-9.63, 1.46, 40.86], [-7.38, 5.15, 40.86], [-9.63, 6.35, 39.26], [-7.38, 2.67, 39.26], [-9.63, 3.88, 37.66], [-7.38, 0.19, 37.66], [-7.38, 5.13, 35.32], [-9.63, 1.44, 35.32], [-7.37, 2.6, 32.98], [-9.62, 6.3, 33.01], [-7.37, 0.09, 31.38], [-9.63, 3.83, 31.4], [-7.39, 4.98, 29.81], [-9.67, 1.3, 29.84], [-7.44, 2.33, 27.77], [-11.88, 2.76, 50.87], [-11.88, 0.26, 48.81], [-0.63, 3.95, 48.84], [-11.88, 5.16, 47.2], [-0.64, 1.44, 47.19], [-11.88, 2.65, 45.55], [-0.63, 6.33, 45.55], [-0.63, 3.9, 43.2], [-11.88, 0.21, 43.2], [-0.63, 1.46, 40.86], [-11.88, 5.15, 40.86], [-0.63, 6.35, 39.26], [-11.88, 2.67, 39.26], [-0.63, 3.88, 37.66], [-11.88, 0.19, 37.66], [-11.88, 5.13, 35.32], [-0.63, 1.44, 35.32], [-11.88, 2.61, 33.01], [-0.64, 6.3, 33.0], [-11.89, 0.11, 31.4], [-0.63, 3.83, 31.39], [-11.88, 5.01, 29.83], [-0.62, 1.32, 29.79], [-11.86, 2.58, 27.66], [-2.88, 2.76, 50.87], [-2.88, 0.26, 48.81], [-5.13, 3.95, 48.84], [-2.88, 5.16, 47.2], [-5.13, 1.44, 47.19], [-2.88, 2.65, 45.55], [-5.13, 6.33, 45.55], [-5.13, 3.9, 43.2], [-2.88, 0.21, 43.2], [-5.13, 1.46, 40.86], [-2.88, 5.15, 40.86], [-5.13, 6.35, 39.26], [-2.88, 2.67, 39.26], [-5.13, 3.88, 37.66], [-2.88, 0.19, 37.66], [-2.88, 5.13, 35.32], [-5.13, 1.44, 35.32], [-2.88, 2.61, 32.99], [-5.12, 6.3, 32.98], [-2.87, 0.11, 31.36], [-5.12, 3.82, 31.36], [-2.87, 5.0, 29.8], [-5.1, 1.31, 29.78], [-2.76, 2.58, 27.6]], "largest_force_eV_per_A": 0.028}, "notes_on_the_results": {"warnings": ["RbNdSe₂'s bare levels, and so the dipole, are those of its partly filled plane, and may be far from a real surface's. So may the line-up, where the crystals hardly bond.", "In r²SCAN's narrower gaps the two crystals' bands overlap, so charge that passes between them may make the offsets too small."]}, "run_times": ["structure search with the learned potential PET-MAD and D3 (216 atoms): 554 s on 16 vCPUs (AMD EPYC).", "r²SCAN+rVV10 potentials and edges of a bulk crystal in our DFT code, 2 runs (4 to 12 atoms): 5 to 6 s each on 16 vCPUs (AMD EPYC).", "HSE06 band edges of a bulk crystal in our DFT code (12 atoms): 10 s on 16 vCPUs (AMD EPYC).", "HSE06 band edges of a bulk crystal in our DFT code (4 atoms): 32 s on 16 vCPUs (AMD EPYC).", "r²SCAN+rVV10 relaxation of a slab in our DFT code, 3 runs (72 to 216 atoms): 95 to 1,776 s each on 16 vCPUs (AMD EPYC, Intel Xeon).", "r²SCAN+rVV10 single point of a slab in our DFT code, 3 runs (72 to 216 atoms): 75 to 601 s each on 16 vCPUs (AMD EPYC)."]}